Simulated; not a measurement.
{"material": "amorphous Al₄₇Sc₃₀Si₂₃ oxide", "family": "silicate, aluminate and oxynitride glasses", "design": {"Al": 47, "Mg": 0, "Sr": 0, "La": 0, "Y": 0, "Sc": 30, "Ta": 0, "Ti": 0, "nitrogen": 0}, "nominal_atomic_percent": {"Al": 17.97, "Sc": 11.47, "Si": 8.79, "O": 61.76}, "method": "One small cell of this glass, which a learned potential quenched from the melt. r²SCAN in the DFT code relaxed the atoms without spin, in a cell whose volume the potential had set, and HSE06 was run on the result. A gap lies between a cell's highest filled and lowest empty levels at Γ, so tail and defect states count. The formation energy is from the elements' crystals and O₂ and N₂ molecules, with no correction. The quench is many orders of magnitude faster than any real melt's, and the glass has no hydrogen or pores, so a deposited film may be denser or lighter. This composition may crystallise or unmix when it is really melted.", "check_against_measurements": "None of these values has been checked against measurements.", "atoms_in_the_cell": {"Al": 14, "O": 50, "Sc": 10, "Si": 7}, "shows_crystalline_order": false, "formation_energy_ev_per_atom": -3.232, "r2scan_gap_ev": 4.513, "hse06_gap_ev": 5.622, "relaxation": {"converged": true, "steps": 5, "energy_change_ev": -0.098, "largest_force_left_ev_per_angstrom": 0.054}, "structure_from_the_learned_potential": {"cubic_cell_side_angstrom": 9.999, "positions_angstrom": {"Al": [[3.148, 0.121, 2.702], [7.078, 0.735, 8.634], [6.404, 6.053, 9.251], [4.643, 1.487, 5.289], [2.08, 4.889, 7.311], [7.427, 1.186, 5.982], [9.317, 2.437, 3.785], [8.65, 8.56, 6.199], [8.567, 5.866, 6.966], [5.8, 9.078, 3.852], [5.746, 7.227, 6.251], [2.61, 2.154, 7.375], [9.923, 3.082, 6.824], [2.005, 5.453, 0.494]], "O": [[7.211, 7.845, 5.416], [3.101, 5.841, 6.04], [0.767, 1.523, 3.582], [2.975, 9.195, 8.744], [7.976, 6.184, 9.974], [8.886, 4.03, 0.92], [3.253, 3.644, 6.645], [6.897, 6.28, 7.517], [9.517, 1.522, 0.364], [1.037, 6.477, 4.165], [2.492, 1.245, 1.553], [8.11, 2.182, 2.565], [3.534, 4.432, 3.864], [6.66, 1.981, 7.373], [8.737, 6.251, 2.578], [5.506, 5.474, 5.696], [3.335, 5.825, 1.59], [2.096, 5.938, 8.726], [7.985, 9.94, 7.11], [3.331, 1.258, 4.136], [0.509, 6.259, 0.85], [3.322, 2.189, 8.996], [1.953, 8.616, 6.225], [1.188, 3.352, 8.175], [1.73, 3.779, 1.092], [4.792, 9.61, 2.43], [0.239, 3.967, 3.668], [5.212, 3.148, 5.421], [8.716, 2.285, 5.459], [7.063, 2.123, 0.046], [9.765, 9.141, 1.579], [9.518, 7.324, 7.147], [9.562, 9.12, 4.792], [5.783, 5.437, 2.737], [5.498, 7.305, 9.977], [2.078, 8.896, 3.438], [0.699, 4.641, 6.108], [5.391, 0.299, 9.093], [4.795, 7.854, 4.677], [5.053, 8.449, 7.257], [8.504, 4.133, 7.389], [5.676, 4.408, 8.943], [1.143, 1.682, 6.454], [4.434, 3.38, 1.687], [6.947, 8.302, 2.762], [7.794, 9.613, 9.86], [6.135, 0.564, 4.875], [8.611, 5.622, 5.126], [0.353, 9.492, 8.981], [3.914, 0.87, 6.839]], "Sc": [[0.065, 8.03, 3.093], [6.066, 8.8, 0.923], [6.447, 3.983, 7.094], [5.024, 2.728, 9.906], [7.11, 6.482, 3.727], [2.781, 7.472, 4.865], [1.459, 8.072, 8.115], [1.29, 0.221, 5.054], [2.203, 2.826, 2.878], [1.574, 2.171, 0.009]], "Si": [[4.343, 4.858, 2.385], [4.135, 4.536, 5.45], [0.142, 5.236, 4.649], [9.391, 9.812, 0.202], [9.021, 5.671, 1.063], [8.323, 2.526, 1.013], [4.303, 9.637, 8.004]]}}, "structure_relaxed_by_dft": {"cubic_cell_side_angstrom": 9.999, "positions_angstrom": {"Al": [[3.148, 0.117, 2.707], [7.066, 0.743, 8.634], [6.418, 6.062, 9.258], [4.634, 1.487, 5.298], [2.079, 4.88, 7.292], [7.407, 1.193, 5.986], [9.294, 2.444, 3.779], [8.639, 8.544, 6.193], [8.587, 5.864, 6.982], [5.786, 9.065, 3.854], [5.738, 7.236, 6.235], [2.616, 2.15, 7.387], [9.94, 3.083, 6.832], [2.015, 5.446, 0.474]], "O": [[7.207, 7.832, 5.404], [3.097, 5.835, 6.034], [0.75, 1.531, 3.604], [3.007, 9.158, 8.768], [7.993, 6.222, 9.978], [8.876, 4.044, 0.926], [3.228, 3.621, 6.6], [6.902, 6.244, 7.514], [9.533, 1.536, 0.361], [1.001, 6.496, 4.178], [2.464, 1.261, 1.589], [8.103, 2.17, 2.552], [3.538, 4.429, 3.844], [6.652, 2.0, 7.379], [8.747, 6.274, 2.572], [5.498, 5.469, 5.707], [3.36, 5.811, 1.55], [2.099, 5.952, 8.704], [7.988, 9.948, 7.099], [3.31, 1.246, 4.158], [0.526, 6.259, 0.854], [3.325, 2.204, 9.011], [1.977, 8.605, 6.233], [1.202, 3.362, 8.181], [1.724, 3.764, 1.095], [4.787, 9.604, 2.426], [0.208, 3.978, 3.642], [5.219, 3.143, 5.412], [8.702, 2.284, 5.455], [7.076, 2.138, 0.033], [9.731, 9.156, 1.577], [9.523, 7.33, 7.157], [9.563, 9.115, 4.79], [5.777, 5.448, 2.746], [5.498, 7.308, 9.987], [2.062, 8.902, 3.441], [0.695, 4.635, 6.093], [5.384, 0.312, 9.107], [4.773, 7.862, 4.692], [5.105, 8.468, 7.264], [8.528, 4.128, 7.422], [5.682, 4.41, 8.941], [1.13, 1.65, 6.494], [4.475, 3.385, 1.655], [6.928, 8.282, 2.768], [7.804, 9.617, 9.839], [6.117, 0.554, 4.892], [8.592, 5.602, 5.134], [0.376, 9.511, 8.986], [3.903, 0.86, 6.846]], "Sc": [[0.075, 8.039, 3.066], [6.09, 8.791, 0.929], [6.463, 4.018, 7.088], [5.043, 2.72, 9.899], [7.11, 6.473, 3.706], [2.762, 7.457, 4.856], [1.482, 8.072, 8.134], [1.288, 0.211, 5.066], [2.168, 2.815, 2.904], [1.586, 2.173, 0.017]], "Si": [[4.357, 4.846, 2.368], [4.131, 4.526, 5.44], [0.122, 5.238, 4.643], [9.391, 9.825, 0.191], [9.028, 5.683, 1.062], [8.329, 2.532, 1.003], [4.316, 9.63, 8.009]]}}, "run_times": ["a learned potential's quench at 7 K/ps in LAMMPS, 4 melts to a run, 4 runs (400 atoms): 3,106 to 4,659 s each on 4 vCPUs (AMD EPYC, Intel Xeon).", "a learned potential's quench of 6 small cells in LAMMPS (81 atoms): 242 s on 4 vCPUs (AMD EPYC).", "r²SCAN relaxation, 6 runs (81 atoms): 39 to 64 s each on 16 vCPUs (Intel Xeon).", "r²SCAN single point, 6 runs (81 atoms): 9 to 17 s each on 16 vCPUs (Intel Xeon).", "HSE06 single point, 6 runs (81 atoms): 10 to 45 s each on 16 vCPUs (AMD EPYC, Intel Xeon)."]}